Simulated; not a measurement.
{"title": "Sn dissolved in V₂AlC", "series": ["Guests in V₂AlC, between the sites", "Guests in V₂AlC, on the Al site", "Guests in V₂AlC, on the C site", "Guests in V₂AlC, on the V site", "Sn in conducting carbides, between the sites", "Sn in conducting carbides, on a metal's site", "Sn in conducting carbides, on a non-metal's site"], "method": "Plane-wave PAW DFT in our DFT code, in a neutral periodic cell of the ideal crystal, of fixed size, at 0 K, with no zero-point energy or spin–orbit coupling. The learned potential PET-OMat-S 1.0 proposed starting structures, and gives none of the values. r²SCAN relaxed them with quicker settings: a 2×2×2 k-mesh, a smearing of 0.2 eV, coarser grids, larger cores for a host's late metals, and plane waves that fade out around 390 eV. r²SCAN's energies are single points at those structures, on a 6×6×5 mesh (interpolated from a coarser one) with that cutoff at 390 eV and a search for lower electronic and magnetic states, and are extrapolated from a smearing of 0.1 eV to none. PBEsol, RPBE and optB86b-vdW gave single points on the coarse mesh, with spin only where r²SCAN has moments and with those structures stretched to each one's own lattice, and take r²SCAN's correction for the mesh.", "definitions": "A solution energy is that of putting one guest atom in the crystal, and is positive where that costs energy. The guest comes from white (β) Sn. A removed host atom joins its own pure element (body-centred cubic V; face-centred cubic Al; diamond), so energies for different sites aren't for one equilibrium. A relaxation volume is by how much the defect would swell the crystal at a fixed shape (which the bulk modulus also assumes), from the cell's pressure. The strain energy is roughly what that swelling would take off the solution energy, and hasn't been taken off.", "known_errors": "These solution energies haven't been checked against measurements. In tests, a final mesh 1.6 times as dense moved 9 solution energies by 0.03 eV on average (0.9% of their size, and 0.06 eV at most). Cells of twice the size moved 15 solution energies by 0.05 eV on average (1.4% of their size, and 0.19 eV at most). VASP in our DFT code's place moved 9 solution energies by 0.01 eV on average (0.3% of their size, and 0.03 eV at most).", "host": {"name": "V₂AlC", "structure": "layered MAX phase", "space_group": "P6_3/mmc (194)", "r²SCAN lattice constants, Å": [2.886, 2.886, 13.119], "r²SCAN bulk modulus, GPa": 185, "supercell": "128 sites, at least 11.54 Å from their images", "formation energy, eV per atom": {"r²SCAN": -0.62, "PBEsol": -0.58, "RPBE": -0.56, "optB86b-vdW": -0.57}}, "sites": {"on the V site": {"solution energy, eV": {"against pure V": {"r²SCAN": 4.4, "PBEsol": 4.32, "RPBE": 4.3, "optB86b-vdW": 4.32}}, "agreement": "r²SCAN, PBEsol, RPBE and optB86b-vdW put it from 4.30 to 4.40 eV, a spread of 2% of r²SCAN's value.", "in r²SCAN": {"guest's nearest atoms' distances, Å": {"C": [2.32, 2.32, 2.33], "Al": [2.68, 2.68, 2.68], "V": [2.9, 2.9, 2.9, 2.9, 2.9, 2.9]}, "guest's moment, μB": 0.0, "relaxation volume, Å³": 9.3, "those distances in the perfect crystal, Å": {"C": [2.01, 2.01, 2.01]}, "guest's distance from the site, Å": 0.34, "largest move of a host atom, Å": 0.23, "strain energy of the fixed cell, eV": 0.03, "atoms around the guest (x y z from it, Å)": "C -1.50 0.86 -1.56; C 0.00 -1.73 -1.56; C 1.50 0.86 -1.56; Al 0.00 1.85 1.95; Al 1.60 -0.93 1.95; Al -1.60 -0.92 1.95; V -1.45 2.48 -0.37; V -2.87 0.01 -0.37; V -1.42 -2.50 -0.37; V 1.45 2.48 -0.37; V 2.87 0.02 -0.37; V 1.42 -2.50 -0.37; V 1.44 -0.83 -2.62; V 0.00 1.66 -2.62; V -1.44 -0.83 -2.62"}}, "on the Al site": {"solution energy, eV": {"against pure Al": {"r²SCAN": 0.6, "PBEsol": 0.44, "RPBE": 0.61, "optB86b-vdW": 0.54}}, "agreement": "r²SCAN, PBEsol, RPBE and optB86b-vdW put it from 0.44 to 0.61 eV, a spread of 28% of r²SCAN's value.", "in r²SCAN": {"guest's nearest atoms' distances, Å": {"V": [2.75, 2.75, 2.75, 2.75, 2.75, 2.75], "Al": [2.96, 2.96, 2.96, 2.96, 2.96, 2.96]}, "guest's moment, μB": 0.0, "relaxation volume, Å³": 5.4, "those distances in the perfect crystal, Å": {"V": [2.72, 2.72, 2.72, 2.72, 2.72, 2.72], "Al": [2.89, 2.89, 2.89, 2.89, 2.89, 2.89]}, "guest's distance from the site, Å": 0.0, "largest move of a host atom, Å": 0.07, "strain energy of the fixed cell, eV": 0.01, "atoms around the guest (x y z from it, Å)": "V 1.46 0.84 2.17; V 0.00 -1.68 -2.17; V -1.46 0.84 -2.17; V 0.00 -1.69 2.17; V 1.46 0.84 -2.17; V -1.46 0.84 2.17; Al -1.48 -2.56 0.00; Al -2.96 0.00 0.00; Al -1.48 2.56 0.00; Al 1.48 -2.56 0.00; Al 2.96 0.00 0.00; Al 1.48 2.56 0.00"}}, "on the C site": {"solution energy, eV": {"against pure C": {"r²SCAN": 9.04, "PBEsol": 8.75, "RPBE": 8.5, "optB86b-vdW": 8.61}}, "agreement": "r²SCAN, PBEsol, RPBE and optB86b-vdW put it from 8.50 to 9.04 eV, a spread of 6% of r²SCAN's value.", "in r²SCAN": {"guest's nearest atoms' distances, Å": {"V": [2.36, 2.36, 2.37, 2.6, 2.61, 2.61], "Al": [3.01, 3.02, 3.02], "C": [3.05, 3.05, 3.06, 3.06, 3.06, 3.06]}, "guest's moment, μB": 0.0, "relaxation volume, Å³": 27.2, "those distances in the perfect crystal, Å": {"V": [2.01, 2.01, 2.01, 2.01, 2.01, 2.01]}, "guest's distance from the site, Å": 0.81, "largest move of a host atom, Å": 0.67, "strain energy of the fixed cell, eV": 0.28, "atoms around the guest (x y z from it, Å)": "V -2.00 1.17 -0.47; V 0.02 -2.32 -0.47; V 2.01 1.16 -0.47; V -1.48 -0.86 1.96; V 1.50 -0.86 1.96; V 0.01 1.72 1.96; Al -1.48 -0.85 -2.48; Al 1.49 -0.86 -2.49; Al 0.00 1.72 -2.49; C -1.47 -2.54 0.85; C -2.93 0.00 0.85; C 1.49 -2.54 0.85; C -1.45 2.56 0.85; C 2.94 -0.01 0.85; C 1.46 2.55 0.85; V -2.88 -1.66 -0.28; V 2.90 -1.67 -0.28; V 0.00 3.34 -0.28"}}, "added, as an interstitial": {"solution energy, eV": {"r²SCAN": 4.25, "PBEsol": 4.06, "RPBE": 4.03, "optB86b-vdW": 3.96}, "agreement": "r²SCAN, PBEsol, RPBE and optB86b-vdW put it from 3.96 to 4.25 eV, a spread of 7% of r²SCAN's value.", "in r²SCAN": {"form": "The guest is on a site of Al, 0.02 Å from its centre. An atom of Al (3.2 Å from the guest) lies off the sites, 2.26 Å from an atom of Al.", "guest's nearest atoms' distances, Å": {"V": [2.72, 2.72, 2.76, 2.76, 2.76, 2.76], "Al": [2.94, 2.94, 2.99, 2.99, 3.18, 3.19, 3.23]}, "guest's moment, μB": 0.0, "relaxation volume, Å³": 21.3, "atoms around the guest (x y z from it, Å)": "V 0.00 -1.67 -2.15; V 0.00 -1.67 2.15; V 1.46 0.86 2.18; V 1.47 0.86 -2.18; V -1.47 0.86 -2.17; V -1.47 0.86 2.17; Al 1.46 2.55 0.00; Al -1.46 2.55 0.00; Al 2.99 0.05 0.00; Al -2.99 0.06 0.00; Al -2.10 -2.39 0.00; Al 2.10 -2.40 0.00; Al 0.00 -3.23 0.00", "strain energy of the fixed cell, eV": 0.17}}}, "run_times": ["r²SCAN relaxation of the perfect supercell, in our DFT code (128 atoms): 65 s on 16 vCPUs (AMD EPYC).", "r²SCAN single points at the full cutoff, on the fine mesh with a search for lower electronic states, and on the coarse mesh, in our DFT code (128 atoms): 1,558 s on 16 vCPUs (AMD EPYC).", "single points in PBEsol, RPBE, optB86b-vdW, in our DFT code (128 atoms): 207 s on 8 vCPUs (AMD EPYC).", "relaxations of a reference crystal or molecule in each functional, in our DFT code, 10 runs (1 to 8 atoms): 4 to 51 s each on 8 vCPUs (AMD EPYC, Intel Xeon).", "a search for single sites' forms with the learned potential PET-OMat-S 1.0, which only proposes structures, 3 runs (128 atoms): 71 to 191 s each on 4 vCPUs (AMD EPYC).", "r²SCAN relaxations of one site, in our DFT code, 3 runs (128 atoms): 94 to 296 s each on 8 vCPUs (Intel Xeon 6975P-C, Intel Xeon Platinum 8488C).", "r²SCAN single points at the full cutoff, on the fine mesh with a search for lower electronic states, and on the coarse mesh, in our DFT code, 8 runs (128 to 129 atoms): 38 to 75 s each on one H100.", "single points in PBEsol, RPBE, optB86b-vdW, in our DFT code, 4 runs (128 to 129 atoms): 10 to 62 s each on one H100.", "a search for forms and paths with the learned potential PET-OMat-S 1.0, which only proposes structures (129 atoms): 2,666 s on 8 vCPUs (AMD EPYC).", "a stretch of the search for the lowest path, which is many r²SCAN relaxations and elastic bands, in our DFT code (129 atoms): 545 s on one H100."]}